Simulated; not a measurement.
{"formula": "Sr3Al4O9", "space_group": "P-1", "property": "lattice thermal conductivity", "of": {"temperature_K": 300}, "method": {"name": "the phonons' Boltzmann equation with three-phonon, four-phonon and isotope scattering, and wave-like tunnelling between branches, on forces from r²SCAN", "program": "The DFT code, phono3py 4.13 and FourPhonon 1.3, with our own scripts for the force constants", "known_error": "In our test of r²SCAN near 300 K on 44 crystals that are bonded in three dimensions, it lay typically 13% above single crystals' measured values and 50% above polycrystals', and one in ten was off by a factor of 2."}, "notes": ["The crystal is taken as perfectly ordered, and any mixing of its elements on one kind of site, as in a solid solution, would usually lower the conductivity, and greatly if their masses differ widely.", "The conductivity is a mean over directions, for the perfect lattice as it is at 0 K, whether or not that survives to this temperature.", "The force constants were fitted to the forces in 142 randomly displaced supercells, with Born charges found by perturbation theory with r²SCAN.", "The strongest bonds set the cubic forces' share, which says little of a loosely held atom.", "The carriers' medians are weighted by the heat that each mode carries, and that of the free path needn't be the product of the other two. These medians follow whichever modes still carry the heat, so more scattering can raise them.", "Branches are counted from the lowest at each wavevector.", "The phonons' mesh has 175 wavevectors, and a listed mode's share of the heat is that of all its equivalent wavevectors together. The modes nearest Γ also stand for the longer waves that the mesh misses, so their shares, and those of the lowest frequencies, depend on the mesh.", "Tunnelling between branches is in the conductivity, and is left out of the shares of the heat and of the medians.", "The grains' walls are taken to scatter every phonon. The values by axis within one grain have the bulk crystal's tunnelling.", "An element's sites are numbered in the order in which the structure lists them.", "Wavevectors q are in the reciprocal axes of the conventional cell.", "The remaining notes are on the crystal's structure and ground state.", "The gap in r²SCAN is typically 20 to 30% too narrow, by our tests."], "values": {"conductivity_W_per_m_K": 3.3, "conductivity_by_axis_W_per_m_K": {"a": 3.0, "b": 3.3, "c": 3.6}, "principal_conductivities_W_per_m_K": [2.8, 3.3, 3.7], "isotopically_pure_conductivity_W_per_m_K": 3.3, "conductivity_in_100_nm_grains_W_per_m_K": 2.2, "conductivity_by_axis_within_one_100_nm_grain_W_per_m_K": {"a": 2.0, "b": 2.4, "c": 2.4}, "frequency_below_which_heat_is_carried_in_100_nm_grains_cm-1": {"50%": 59, "90%": 267}, "percent_of_heat_by_the_lowest_three_branches_in_100_nm_grains": 64, "lattice_thermal_diffusivity_mm2_per_s": 1.6, "isochoric_heat_capacity_MJ_per_m3_K": 2.08, "heat_carriers": {"median_free_path_nm": 46, "median_speed_km_per_s": 3.2, "median_lifetime_ps": 13, "percent_of_heat_capacity_that_carries_half_the_heat": 0.41}, "frequency_below_which_heat_is_carried_cm-1": {"50%": 48, "90%": 164}, "percent_of_heat_by_frequency_cm-1": {"0 to 50": 54, "50 to 100": 29, "100 to 150": 6, "150 to 200": 2, "200 to 250": 2, "250 to 300": 1, "300 to 350": 1, "over 350": 5}, "percent_of_heat_by_branch": {"1": 24, "2": 35, "3": 17, "4": 3, "5": 1, "6": 1, "7 to 96": 19}, "modes_that_carry_the_most_heat": [{"branch": 2, "at": "q = (0, 0, 1/5)", "equivalent_wavevectors": 2, "frequency_cm-1": 25, "speed_km_per_s": 3.3, "lifetime_ps": 98, "percent_of_heat": 6.2}, {"branch": 3, "at": "q = (1/7, 0, 0)", "equivalent_wavevectors": 2, "frequency_cm-1": 48, "speed_km_per_s": 6.1, "lifetime_ps": 18, "percent_of_heat": 4.0}, {"branch": 2, "at": "q = (0, 1/5, 0)", "equivalent_wavevectors": 2, "frequency_cm-1": 29, "speed_km_per_s": 3.3, "lifetime_ps": 47, "percent_of_heat": 3.9}, {"branch": 1, "at": "q = (0, 0, 1/5)", "equivalent_wavevectors": 2, "frequency_cm-1": 23, "speed_km_per_s": 3.4, "lifetime_ps": 46, "percent_of_heat": 3.2}, {"branch": 3, "at": "q = (0, 0, 1/5)", "equivalent_wavevectors": 2, "frequency_cm-1": 47, "speed_km_per_s": 6.0, "lifetime_ps": 15, "percent_of_heat": 3.1}, {"branch": 2, "at": "q = (1/7, 0, 0)", "equivalent_wavevectors": 2, "frequency_cm-1": 26, "speed_km_per_s": 3.4, "lifetime_ps": 39, "percent_of_heat": 2.8}, {"branch": 1, "at": "q = (1/7, 1/5, 0)", "equivalent_wavevectors": 2, "frequency_cm-1": 33, "speed_km_per_s": 3.2, "lifetime_ps": 39, "percent_of_heat": 2.8}, {"branch": 2, "at": "q = (1/7, 0, 1/5)", "equivalent_wavevectors": 2, "frequency_cm-1": 31, "speed_km_per_s": 3.4, "lifetime_ps": 36, "percent_of_heat": 2.6}], "heat_capacity_weighted_anharmonic_linewidth_percent_of_frequency": 1.9, "cubic_forces_at_classical_thermal_displacements_percent_of_harmonic": 15, "four_phonon_percent_of_heat_carrying_phonons_scattering": 11, "tunnelling_percent_of_conductivity": 14}, "structure": {"cell": {"a": 6.631, "b": 7.902, "c": 9.542, "alpha": 84.87, "beta": 73.1, "gamma": 73.84}, "sites": [["Sr", "2i", 0.0526, 0.0564, 0.1901], ["Sr", "2i", 0.1812, 0.5686, 0.1693], ["Sr", "2i", 0.3081, 0.2129, 0.4568], ["Al", "2i", 0.2556, 0.7386, 0.4395], ["Al", "2i", 0.3306, 0.5546, 0.7354], ["Al", "2i", 0.3986, 0.1757, 0.8008], ["Al", "2i", 0.4335, 0.8121, 0.9189], ["O", "2i", 0.0265, 0.8097, 0.3748], ["O", "2i", 0.2056, 0.7211, 0.6301], ["O", "2i", 0.2137, 0.3771, 0.7786], ["O", "2i", 0.2586, 0.0194, 0.8881], ["O", "2i", 0.297, 0.6557, 0.901], ["O", "2i", 0.3024, 0.2384, 0.1959], ["O", "2i", 0.3904, 0.5237, 0.3621], ["O", "2i", 0.4152, 0.8036, 0.1064], ["O", "2i", 0.4347, 0.8818, 0.3816]], "relaxed_in": "r²SCAN", "starting_structure": "a guess, made by putting other elements into another crystal's structure, and relaxing or resizing it with learned potentials"}, "ground_state": {"method": "r²SCAN", "program": "dft", "energy_above_hull_meV_per_atom": 0, "magnetic_order": "none"}, "notes_on_the_results": {"notes": ["The direction of the lowest principal value lies 13° from the normal to b and c.", "The conductivity would be 12% higher without four-phonon scattering, and unchanged in the relaxation-time approximation.", "Our own correction for the longest sound waves, which phono3py's mesh samples poorly, gives 18% of the conductivity.", "Tunnelling isn't calculated again for the mean values without four-phonon scattering, with one isotope of each element and in grains, but is held at 0.45 W/(m K).", "By the fitted force constants, the lowest optical mode at Γ is 70 cm⁻¹, with 63% of its kinetic energy on Sr (44% on Sr3 and 11% on Sr2) and 28% on O; and the lowest mode of the waves that double the cell, at q = (1/2, 0, 0), is 44 cm⁻¹, with 50% of its kinetic energy on Sr (24% on Sr3 and 21% on Sr2), 29% on O and 21% on Al.", "A separate calculation of its harmonic spectrum, by frozen waves, found no imaginary mode at its own wavevectors."]}, "run_times": {"this_property": ["Drawing of randomly displaced supercells: 7 s on 4 vCPUs (Intel Xeon).", "r²SCAN single point, 146 runs: from 7 s (96 atoms, 2 k-points) to 48 s (160 atoms, 6 k-points) on 16 vCPUs, summing to 46 min.", "r²SCAN DFPT permittivity and Born charges with their ground state (32 atoms, 24 k-points, further k-points of its own for the field's response): 30 s on 16 vCPUs (AMD EPYC).", "phono3py and FourPhonon, phonon Boltzmann transport with three-phonon scattering and randomly sampled four-phonon processes, after a fit of force constants to given forces (32 atoms, 175 three-phonon q-points): 29 min on 32 vCPUs (Intel Xeon).", "Together these used 28 vCPU-hours."]}}